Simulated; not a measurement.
{"reaction": "Ir(MeCp)(chd) + F → Ir(cyclo[C(CH2)CHCHCHCH])(chd) + HF", "what": "Abstraction in the gas: F takes H from C.", "abbreviations": {"MeCp": "methylcyclopentadienyl, C6H7", "chd": "1,3-cyclohexadiene, C6H8"}, "about": "One reaction of two uncharged molecules in the gas. The first is a precursor for atomic layer or chemical vapour deposition, a fragment of one or the product of its earlier exchanges, and the other a co-reactant, etchant, by-product or radical that it may meet. Such reactions run where doses overlap, and are only analogues of those on a surface. The reaction was listed by rule, so the same pair may react faster in another way, and its molecules may never have been made. Each is taken as a monomer, though some, such as BH3 and many of Al's, dimerise. Formulas show which atoms are joined, and no multiple bonds.", "method": {"program": "PySCF 2.15.1, in Gaussian basis sets with density fitting. Elements beyond Kr have scalar-relativistic core potentials, and lighter ones no relativity.", "search": "The learned potential OrbMol-v2 searched each molecule's shapes, conformers and spins. It sought the path from random guesses with the bonds half made, and by drawing the free molecules together, and followed each saddle down on both sides. Isomers of one complex are taken to interconvert freely.", "structures": "The lowest few forms of each molecule and the lowest path's saddles were relaxed in ωB97X-D3(BJ), in def2-TZVP with def2-SVP on C and H. So were that path's intermediates, and the reactants' complex and the deepest one where the potential binds them by over 34 kJ/mol, in one whole spin. That functional also gave the harmonic vibrations (by finite differences), the dipoles, the Mayer bond orders and the Hirshfeld charges, whose free atoms are spherical, spin-restricted Hartree–Fock ones.", "energies": "Single points on those structures in def2-TZVPD, with no counterpoise correction. ωB97M-V is the main method, and each molecule has the spin that is lowest in it. Open shells are unrestricted, and so is a singlet saddle, pair's complex or molecule with a partly filled d shell, where ωB97X-D3(BJ) finds that lower. Those states were tested for stability only in that functional, from which the others start. The d⁰ molecules of Cr, Ru and Os were tested too, unless a doubt says otherwise, but are taken as open shells only where all four functionals prefer that by 8 kJ/mol or more, since exact exchange favours it. Other singlet molecules are restricted and untested. r²SCAN has no exact exchange, and usually puts barriers too low. Spin–orbit coupling is left out, but for the levels of free O, OH and halogen atoms, which are from separate first-order PBE0 runs in our DFT code.", "thermal_terms": "Ideal gases at 1 bar, of rigid rotors with unscaled harmonic vibrations, each in one conformer. The entropy of modes under about 100 cm⁻¹ is damped by Grimme's formula. All the methods share these terms.", "rates": "Transition-state theory from the free reactants over each saddle, with Eckart's tunnelling. That is in series with their meeting, as hard spheres 5 Å across, and with the products' parting, by detailed balance with such a meeting (or for a single product, with its falling apart at kT/h). They're forward rates, in the limit of high pressure, with any complex in a steady state. An error of 10 kJ/mol changes one eightfold at 300 °C. The shared entropies' error can be tenfold too, and isn't in the spread."}, "known_errors": ["Against measurements on small molecules, ωB97M-V missed three of our five marks. Its reaction enthalpies are off by 7 kJ/mol on average (8%) in 27 cases with no transition metal, which passed, and by 20 (24%) in 14 with one, which missed. Its 16 rates of abstraction are off threefold on average, which passed. Its 12 other rates are off twentyfold, and their changes between like cases by 106%, which missed. The worst are its only two of transition metals: Ti(NMe2)4 with NH3 is ten million times too slow, for no known reason, and Fe(CO)4 with H2, which changes spin, 20,000 times too fast. Its 20 activation energies are off by 7 kJ/mol (42%), which missed. In that order CCSD(T), which lacks that Ti case, is off by 6%, 16%, elevenfold, eightfold and 21%. Four more cases have no calculated rate. Nearly all the rates are of silanes and germanes, and none is of Mo, W, Ru, Rh or Ir, nor of an exchange between centres, a silylation, an addition to an oxo or a transfer of O.", "In 47 random cases with a rate, most of them small, a separate search from other random starts gave one over ten times higher in 1 (2%), by 300,000 times, and over ten times lower in 2.", "DFT refines only the potential's lowest saddle for a stage, unless that fails. "], "molecules": {"Ir(MeCp)(chd)": {"spin": "singlet", "reacting_bonds": ["C–H 1.10 Å, order 0.96"], "charges_e": ["Ir +0.15", "C -0.11"], "dipole_D": 1.13, "symmetry_number": 1}, "F": {"spin": "doublet", "dipole_D": 0.0, "symmetry_number": 1}, "Ir(cyclo[C(CH2)CHCHCHCH])(chd)": {"spin": "doublet", "charges_e": ["Ir +0.16"], "dipole_D": 0.52, "symmetry_number": 1}, "HF": {"spin": "singlet", "reacting_bonds": ["F–H 0.93 Å, order 0.97"], "charges_e": ["F -0.22"], "dipole_D": 1.9, "symmetry_number": 1}}, "reaction_enthalpy_at_298_K_kJ_mol": {"ωB97M-V": -171.4, "PW6B95-D3(BJ)": -180.2, "PBE0-D3(BJ)": -177.2, "r²SCAN-D4": -193.2, "range": "21.8 kJ/mol, 12% of their mean size", "signs": "agree"}, "of_which_zero_point_kJ_mol": -11.7, "reaction_entropy_at_298_K_J_mol_K": 16.4, "ωB97M-V_reaction_free_energy_at_1_bar_kJ_mol": {"100 °C": -177.5, "200 °C": -179.4, "300 °C": -181.3, "400 °C": -183.4}, "paths": [{"whole_spin": "doublet", "tries": 200, "path": "The lowest that one search found. A lower one may exist.", "another_search": "Those tries were in two searches, and the other's path is 0.0 powers of ten slower at 300 °C in ωB97M-V.", "stages": [{"no_barrier": "On the potential the free reactants can fall together into the products' complex with no barrier. ωB97X-D3(BJ) single points at 18 places on that approach, from +4 to -162 kJ/mol over those molecules in their lowest spins, show none over 4 kJ/mol, though one between two of them wouldn't show, and that functional and basis tend to bind more than ωB97M-V does."}], "lowest_complexes_found": [{"what": "the products' complex", "enthalpy_over_the_free_reactants_at_298_K_kJ_mol": {"ωB97M-V": -201.3, "PW6B95-D3(BJ)": -208.6, "PBE0-D3(BJ)": -207.5, "r²SCAN-D4": -227.0, "range": "25.7 kJ/mol, 12% of their mean size", "signs": "agree"}, "entropy_at_298_K_J_mol_K": -110.4, "parting": ["C–H 2.90 Å, order 0.00"], "forming": ["F–H 0.95 Å, order 0.91"], "charge_on_the_first_reactants_atoms_e": 0.24, "spin_on_them": 1.0}, {"what": "the reactants' complex", "enthalpy_over_the_free_reactants_at_298_K_kJ_mol": {"signs": "agree"}, "entropy_at_298_K_J_mol_K": -122.9, "parting": ["C–H 1.10 Å, order 0.95"], "forming": ["F–H 2.67 Å, order 0.00"], "other_bonds_between_the_two": ["Ir–F 2.11 Å, order 0.56"], "charge_on_the_first_reactants_atoms_e": 0.36, "spin_on_them": 0.88}]}], "rates": {"no_saddle": "The methods enter only by the reaction's free energy, so their agreement says nothing of the rate's error.", "°C": [100, 200, 300, 400], "log10_rate_constant_cm3_per_molecule_and_s": {"hard spheres": [-9.3, -9.2, -9.2, -9.2]}, "ωB97M-V_log10_chance_per_collision": [0.0, 0.0, 0.0, 0.0], "ωB97M-V_limited_at_300_°C_by": "the reactants' meeting, so this is only a ceiling, and the need to line up can make the real rate far lower"}, "run_times": ["search over shapes, conformers and spins, with the learned potential OrbMol-v2, 2 runs (27 to 28 atoms): 157 to 219 s each on 16 vCPUs (AMD EPYC).", "ωB97X-D3(BJ) relaxations and vibrations, and single points in four functionals, in PySCF, 2 runs (27 to 28 atoms): 4,936 to 6,047 s each on 8 vCPUs (Intel Xeon).", "ωB97X-D3(BJ) relaxations and vibrations, and single points in four functionals, in PySCF, 2 runs (1 to 2 atoms): 7 to 10 s each on 4 vCPUs (AMD EPYC, Intel Xeon).", "search over shapes, conformers and spins, with the learned potential OrbMol-v2 (2 atoms): 12 s on 4 vCPUs (AMD EPYC).", "search for a reaction's path, with the learned potential OrbMol-v2, 2 runs (29 atoms): 1,298 to 1,930 s each on 16 vCPUs (AMD EPYC).", "ωB97X-D3(BJ) saddle search and vibrations, and single points in four functionals, in PySCF (29 atoms): 11,364 s on 16 vCPUs (Intel Xeon).", "ωB97X-D3(BJ) relaxation of a complex, its vibrations, and single points in four functionals, in PySCF, 4 runs (29 atoms): 5,569 to 8,863 s each on 16 vCPUs (AMD EPYC, Intel Xeon).", "ωB97X-D3(BJ) single points along a path, in PySCF (29 atoms): 3,149 s on 16 vCPUs (AMD EPYC)."]}